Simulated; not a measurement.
{"series": "Single impacts of an atom at 5 eV on bare Cu(111), along the normal, aimed at point 1 of an evenly scattered sequence", "what_changes": "the projectile", "about": "These values are gathered from the members' own records, and the series may have further members that aren't given here. A pair of members is compared in the methods that have both. The methods disagree on it if two put it in opposite orders, each by more than any stated margin, and it's otherwise too close to tell if one is within that margin. Signs are counted likewise. A percentage is null where the mean size is within the margin. Agreement between methods doesn't show that they're right.", "quantities": [{"quantity": "the share of its energy that the projectile takes away, in %", "methods_and_checks": ["Each value is from one trajectory of a neutral atom into a slab at rest, by Born–Oppenheimer dynamics in VASP in the functional that is named. It hasn't been checked against measurements. The periodic cells are small, which can change what leaves and the damage. Such cells were tested against much larger ones with Ar, on a learned potential. Where either cell lost an atom off its top, both lost as many in about 70%. The counts of broken bonds differed by 28% of their mean. Bonds are judged by distance."], "members": [{"member": "H", "note": "In r²SCAN: The H is reflected, and keeps 4.60 eV (92.0% of its energy). Nothing else leaves within 84 fs. No bond is left broken or new. The share leaves out the H's loss to the metal's electrons, which may well be the larger. Its own record lists a doubt.", "r²SCAN": 92.0}, {"member": "O", "note": "In r²SCAN: The O stays, and once relaxed lies 1.3 Å above the host's top, bonded to 3 Cu (1.89 to 1.90 Å). Nothing leaves within 277 fs. Once relaxed, the slab's remaining atoms are within 0.2 Å of their places, and no bond between them is broken or new. Its own record lists a doubt.", "r²SCAN": 0.0}, {"member": "F", "note": "In r²SCAN: The F stays, and once relaxed lies 1.5 Å above the host's top, bonded to 3 Cu (2.08 to 2.09 Å). Nothing leaves within 703 fs. Once relaxed, the slab's remaining atoms are within 0.1 Å of their places, and no bond between them is broken or new. Its own record lists a doubt.", "r²SCAN": 0.0}, {"member": "Cl", "note": "In r²SCAN: The Cl stays, and once relaxed lies 1.9 Å above the host's top, bonded to 3 Cu (2.38 to 2.39 Å). Nothing leaves within 495 fs. Once relaxed, the slab's remaining atoms are within 0.2 Å of their places, and no bond between them is broken or new. Its own record lists a doubt.", "r²SCAN": 0.0}]}, {"quantity": "the projectile's greatest depth beneath the host's highest atom, in Å", "methods_and_checks": ["Each value is from one trajectory of a neutral atom into a slab at rest, by Born–Oppenheimer dynamics in VASP in the functional that is named. It hasn't been checked against measurements."], "members": [{"member": "H", "note": "Its own record lists a doubt.", "r²SCAN": -0.31}, {"member": "O", "note": "Its own record lists a doubt.", "r²SCAN": -0.93}, {"member": "F", "note": "Its own record lists a doubt.", "r²SCAN": -1.02}, {"member": "Cl", "note": "Its own record lists a doubt.", "r²SCAN": -1.27}]}, {"quantity": "the greatest kinetic energy of any of the slab's atoms, in eV", "methods_and_checks": ["Each value is from one trajectory of a neutral atom into a slab at rest, by Born–Oppenheimer dynamics in VASP in the functional that is named. It hasn't been checked against measurements."], "members": [{"member": "H", "note": "Its own record lists a doubt.", "r²SCAN": 0.17}, {"member": "O", "note": "Its own record lists a doubt.", "r²SCAN": 2.91}, {"member": "F", "note": "Its own record lists a doubt.", "r²SCAN": 3.69}, {"member": "Cl", "note": "Its own record lists a doubt.", "r²SCAN": 4.53}]}, {"quantity": "the potential energy at the step with the greatest force on the projectile, in eV", "methods_and_checks": ["Single points in VASP on structures from one r²SCAN trajectory for each member, counted from the slab at rest and the projectile far away. All the methods share those structures, and what an impact leaves is partly chance, so their agreement doesn't make a jump between members a trend. No such energy has been checked against a measurement."], "members": [{"member": "H", "note": "Its own record lists a doubt.", "r²SCAN": 1.61, "r²SCAN+rVV10": 1.57, "PBEsol": 1.51, "RPBE": 2.01}, {"member": "O", "note": "Its own record lists a doubt.", "r²SCAN": 1.11, "r²SCAN+rVV10": 1.01, "PBEsol": 0.38, "RPBE": 1.69}, {"member": "F", "note": "Its own record lists a doubt.", "r²SCAN": 1.62, "r²SCAN+rVV10": 1.53, "PBEsol": 1.17, "RPBE": 2.38}, {"member": "Cl", "note": "Its own record lists a doubt.", "r²SCAN": 1.47, "r²SCAN+rVV10": 1.28, "PBEsol": 1.04, "RPBE": 2.41}], "agreement": {"margin": 0.2, "all methods": {"on_each_member's_sign": {"agree": 4, "disagree": 0}, "on_each_pair's_order": {"agree": 3, "disagree": 2, "too_close_to_tell": 1}}, "r²SCAN+rVV10 against r²SCAN": {"on_each_member's_sign": {"agree": 4, "disagree": 0}, "on_each_pair's_order": {"agree": 3, "disagree": 0, "too_close_to_tell": 3}, "mean_difference": -0.105, "mean_absolute_difference_as_percent_of_the_mean_size": 7.2, "mean_absolute_difference_in_changes_between_members_as_percent_of_their_mean_size": 27.5}, "PBEsol against r²SCAN": {"on_each_member's_sign": {"agree": 4, "disagree": 0}, "on_each_pair's_order": {"agree": 3, "disagree": 0, "too_close_to_tell": 3}, "mean_difference": -0.428, "mean_absolute_difference_as_percent_of_the_mean_size": 29.4, "mean_absolute_difference_in_changes_between_members_as_percent_of_their_mean_size": 114.4}, "RPBE against r²SCAN": {"on_each_member's_sign": {"agree": 4, "disagree": 0}, "on_each_pair's_order": {"agree": 3, "disagree": 0, "too_close_to_tell": 3}, "mean_difference": 0.67, "mean_absolute_difference_as_percent_of_the_mean_size": 46.1, "mean_absolute_difference_in_changes_between_members_as_percent_of_their_mean_size": 107.8}}}, {"quantity": "the lasting energy of the relaxed slab and of all that left it, in eV", "methods_and_checks": ["Single points in VASP on structures from one r²SCAN trajectory for each member, counted from the slab at rest and the projectile far away. All the methods share those structures, and what an impact leaves is partly chance, so their agreement doesn't make a jump between members a trend. No such energy has been checked against a measurement. The periodic cells are small, which can change what leaves and the damage. Such cells were tested against much larger ones with Ar, on a learned potential. Where either cell lost an atom off its top, both lost as many in about 70%. The counts of broken bonds differed by 28% of their mean. Bonds are judged by distance."], "members": [{"member": "H", "note": "No bond is left broken or new. Its own record lists a doubt."}, {"member": "O", "note": "One k-point couples the damage to its periodic images, so each method's value includes +0.23 eV, by which a shifted 2×2 mesh changes r²SCAN's on the same structures. Its own record lists a doubt.", "r²SCAN": -4.37, "r²SCAN+rVV10": -4.45, "PBEsol": -4.88, "RPBE": -3.99}, {"member": "F", "note": "One k-point couples the damage to its periodic images, so each method's value includes +0.20 eV, by which a shifted 2×2 mesh changes r²SCAN's on the same structures. Its own record lists a doubt.", "r²SCAN": -3.88, "r²SCAN+rVV10": -3.93, "PBEsol": -4.09, "RPBE": -3.59}, {"member": "Cl", "note": "One k-point couples the damage to its periodic images, so each method's value includes +0.16 eV, by which a shifted 2×2 mesh changes r²SCAN's on the same structures. Its own record lists a doubt.", "r²SCAN": -3.36, "r²SCAN+rVV10": -3.51, "PBEsol": -3.52, "RPBE": -2.83}], "agreement": {"margin": 0.3, "all methods": {"on_each_member's_sign": {"agree": 3, "disagree": 0}, "on_each_pair's_order": {"agree": 3, "disagree": 0}}, "r²SCAN+rVV10 against r²SCAN": {"on_each_member's_sign": {"agree": 3, "disagree": 0}, "on_each_pair's_order": {"agree": 3, "disagree": 0}, "mean_difference": -0.0933, "mean_absolute_difference_as_percent_of_the_mean_size": 2.4, "mean_absolute_difference_in_changes_between_members_as_percent_of_their_mean_size": 9.9}, "PBEsol against r²SCAN": {"on_each_member's_sign": {"agree": 3, "disagree": 0}, "on_each_pair's_order": {"agree": 3, "disagree": 0}, "mean_difference": -0.293, "mean_absolute_difference_as_percent_of_the_mean_size": 7.6, "mean_absolute_difference_in_changes_between_members_as_percent_of_their_mean_size": 34.7}, "RPBE against r²SCAN": {"on_each_member's_sign": {"agree": 3, "disagree": 0}, "on_each_pair's_order": {"agree": 3, "disagree": 0}, "mean_difference": 0.4, "mean_absolute_difference_as_percent_of_the_mean_size": 10.3, "mean_absolute_difference_in_changes_between_members_as_percent_of_their_mean_size": 23.8}}}]}